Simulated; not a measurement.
{"material": "P4/ncc Sr₃SiO₅(101) on P6₃/mmc InGaO₃(10-12)", "family": "junctions of semiconductors and insulators", "design": {"substrate": "InGaO3", "film": "Sr3SiO5", "fit": 1}, "method": "One abrupt interface between two stoichiometric slabs in vacuum, at 0 K, with the film strained to the substrate. Indices are on the axes of each space group's standard setting. Each crystal was relaxed beforehand in r²SCAN+rVV10 in VASP. The learned potential PET-MAD ranked its faces and endings, and with D3 chose the arrangement, and but for magnetic metals and some other magnets set the film's thinning and inner displacements and each slab's far face, which DFT holds as they are. r²SCAN+rVV10 in our DFT code (PAW, 480 eV, dipole correction) relaxed up to 6 Å on each side of the interface, and the same atoms of each slab alone, for up to three pairs of endings. The values are those of the pair with the highest work of separation less the cost of its two cuts, which is the potential's less what the bare slabs gain in DFT. Band edges are those of the unstrained bulk crystals in HSE06, plus any spin–orbit shift from r²SCAN in VASP, lined up by the atoms' potentials in each slab's middle, and followed to the interface along any field there.", "check_against_measurements": {"summary": "The valence offsets were compared with published measurements on 103 pairs, whatever face was measured, and the conduction offsets on 40, many of them derived from measured gaps. They were 0.91 and 0.93 eV off (root mean square). Half of the valence offsets were within 0.38 eV, but 19 missed by over 1 eV, and the worst by 3.9 eV. Sorted afterwards, those with a face that is said to be made neutral by a partly filled plane, or with a warning of a field, did no better than predicting no change, and those with a gap of over 6 eV were about 1.2 eV off. The work and the dipole are unchecked. About a fifth of the library was added after this comparison: most of its magnets, ordered alloys and semimetals, every crystal of over 24 atoms, and those with Pr, Nd or a noble gas.", "properties": {"valence offset": {"bar": "missed, with a mean error in a change of 0.92 eV, against a bar of 0.35 and 1.76 for predicting no change", "least_change_taken_as_resolved": "0.95 eV"}, "conduction offset": {"bar": "missed, with a mean error in a change of 0.70 eV, against a bar of 0.35 and 1.42 for predicting no change", "least_change_taken_as_resolved": "0.95 eV"}}}, "warnings": ["Only those faces of Sr₃SiO₅ that have small cells were tried, so it may have one of lower energy.", "Nothing tests how far the two crystals would react in time, or whether this interface could be grown. Other faces, endings or oxygen contents can give very different values."], "caution": "Some of these results are doubtful; see the notes after them.", "substrate": {"formula": "InGaO3", "space_group": "P6_3/mmc", "lattice_lengths_A": [3.322, 3.322, 12.027], "face": "(10-12)", "cells_in_the_ending": 1, "outer_planes_before_relaxing": "O₂, GaO at 0.9 Å, In₂ at 1.3 Å, GaO at 1.7 Å (the cut goes through a plane of O₄, and leaves it partly filled, with O₂)", "on_the_relaxed_bare_face": "each element's outermost atom lies at a depth of 0.0 Å for O, 0.9 Å for Ga and 1.0 Å for In", "hse06_gap_eV": 3.3, "r2scan_rvv10_gap_without_spin_orbit_coupling_eV": 2.19, "spin_orbit_coupling_included": true, "bare_ionisation_energy_eV": 9.21, "bare_electron_affinity_eV": 5.92}, "film": {"formula": "Sr3SiO5", "space_group": "P4/ncc", "lattice_lengths_A": [6.902, 6.902, 10.787], "face": "(101)", "cells_in_the_ending": 1, "outer_planes_before_relaxing": "O₃, Sr₂O at 1.1 Å, Sr₂Si₂O₂ at 1.4 Å, Sr₂O at 1.8 Å (the cut goes through a plane of O₄, and leaves it partly filled, with O₃)", "on_the_relaxed_bare_face": "each element's outermost atom lies at a depth of 0.0 Å for O, 0.5 Å for Sr and 1.0 Å for Si", "note": "The lattice lengths are the unstrained crystal's, and the bare levels the strained film's.", "hse06_gap_eV": 5.61, "r2scan_rvv10_gap_without_spin_orbit_coupling_eV": 4.64, "spin_orbit_coupling_included": true, "bare_ionisation_energy_eV": 5.88, "bare_electron_affinity_eV": 0.27}, "fit": "1 cell of Sr₃SiO₅(101) on 2 of InGaO₃(10-12), with [010] along [1-210], in 88.6 Å² and 266 atoms; the film is strained by +4.1% and −3.8% in the plane and +0.1% along its normal", "values": {"valence_offset_eV": 0.95, "conduction_offset_eV": 3.26, "work_of_separation_J_per_m2": 1.82, "shortest_distance_across_A": 1.89, "interface_dipole_eV": -2.38, "alignment": "staggered (type II), with the lower conduction edge in InGaO₃ and the higher valence edge in Sr₃SiO₅"}, "standard_errors": {"work_of_separation_J_per_m2": 0.01, "valence_offset_eV": 0.07, "conduction_offset_eV": 0.07, "interface_dipole_eV": 0.08, "shortest_distance_across_A": 0.01}, "definitions": {"valence_offset_eV": "The film's valence edge less the substrate's.", "conduction_offset_eV": "The film's conduction edge less the substrate's.", "work_of_separation_J_per_m2": "The energy to part the interface into two relaxed slabs, with the film still strained.", "shortest_distance_across_A": "The shortest distance between an atom of the substrate and one of the film.", "interface_dipole_eV": "How far joining raises the film's levels against the substrate's, from where a common vacuum level puts them.", "standard_errors": "Rough allowances for tied endings, a field in a slab, charge in r²SCAN's bands or a semimetal's gap on the k-mesh. They aren't statistical, and leave out the method's own error."}, "search": ["the learned potential PET-MAD, with D3's dispersion, relaxed 32 placings of 2 pairs of endings, and has a work of separation of 1.86 J/m² for this one", "InGaO₃ ends, before relaxing and in one cell of its face, in O₂, GaO at 0.9 Å, In₂ at 1.3 Å, GaO at 1.7 Å (the cut goes through a plane of O₄, and leaves it partly filled, with O₂)", "Sr₃SiO₅ ends, before relaxing and in one cell of its face, in O₃, Sr₂O at 1.1 Å, Sr₂Si₂O₂ at 1.4 Å, Sr₂O at 1.8 Å (the cut goes through a plane of O₄, and leaves it partly filled, with O₃)"], "other_endings": ["in the same DFT with Sr₃SiO₅ ending in O₂, O at 0.5 Å, Sr₂O at 1.2 Å, Sr₂Si₂O₂ at 1.6 Å (the cut goes through a plane of O₄, and leaves it partly filled, with O₂), which ranks 0.05 J/m² behind: valence offset +1.08 eV, conduction offset +3.40 eV, dipole −2.23 eV and work of separation 1.84 J/m², with a bare ionisation energy of 5.91 eV for Sr₃SiO₅ and O–Ga nearest across (its joined cell's furthest atom, of O, moved 1.50 Å; less sure, for states deep in a bare slab's gap, a rearranged joined cell and a rearranged bare slab)", "another pair of endings ties with the first, in this ranking or in the potential's alone, so its values could have come first"], "bonding": "shortest distance across 1.89 Å (O–Ga, the film's atom first); contacts within 1.17 times their covalent radii and 0.7 Å of both atoms' shortest: O–Ga 4.5 per nm² at 1.89–2.07 Å, Sr–O 10.2 per nm² at 2.37–2.78 Å, Sr–In 1.1 per nm² at 3.16 Å", "structure": {"cell_A": [[6.643, 0.0, 0.0], [0.0, 13.332, 0.0], [0.0, 0.0, 51.84]], "symbols": "O O Ga O In In O Ga O O O O Ga O In In O Ga O O O O Ga O In In O Ga O O O O Ga O In In O Ga O O O O Ga O In In O Ga O O O O Ga O In In O Ga O O O O Ga O In In O Ga O O O O Ga O In In O Ga O O O O Ga O In In O Ga O O O O Ga O In In O Ga O O O O Ga O In In O Ga O O O O Ga O In In O Ga O O O O Ga O In In O Ga O O O O Ga O In In O Ga O O O O O Sr Sr O O Sr Si Si Sr O O Sr Sr O O O O O O Sr Sr O O Sr Si Si Sr O O Sr Sr O O O O O O Sr Sr O O Sr Si Si Sr O O Sr Sr O O O O O O Sr Sr O O Sr Si Si Sr O O Sr Sr O O O O O O Sr Sr O O Sr Si Si Sr O O Sr Sr O O O O O O Sr Sr O O Sr Si Si Sr O O Sr Sr O O O O O O Sr Sr O O Sr Si Si Sr O O Sr Sr O O O", "substrate_atoms": 140, "positions_from_the_learned_potential_A": [[1.64, 6.36, 6.78], [1.66, 2.35, 7.07], [0.0, 2.12, 7.73], [6.64, 10.96, 7.55], [6.63, 5.93, 7.82], [1.66, 12.19, 8.2], [6.64, 0.28, 8.38], [0.0, 9.48, 8.67], [6.64, 7.76, 9.25], [0.0, 3.12, 9.37], [1.66, 10.02, 9.43], [1.67, 5.36, 9.34], [1.66, 3.62, 10.17], [1.66, 12.45, 10.35], [1.66, 7.05, 10.62], [0.0, 0.51, 10.65], [1.66, 1.82, 11.06], [1.66, 10.68, 11.21], [1.66, 8.87, 11.9], [1.66, 4.42, 11.94], [0.0, 11.05, 12.0], [3.32, 6.61, 11.94], [3.32, 4.83, 12.81], [0.0, 0.34, 12.83], [0.0, 8.37, 13.24], [1.66, 1.7, 13.24], [3.32, 3.06, 13.66], [0.0, 11.91, 13.68], [0.0, 10.14, 14.52], [0.0, 5.65, 14.54], [1.66, 12.32, 14.54], [1.66, 7.83, 14.56], [1.66, 6.07, 15.41], [1.66, 1.58, 15.43], [1.66, 9.61, 15.84], [0.0, 2.94, 15.84], [1.66, 4.3, 16.25], [1.66, 13.15, 16.27], [1.66, 11.38, 17.11], [1.66, 6.9, 17.14], [0.0, 0.23, 17.14], [3.32, 9.07, 17.16], [3.32, 7.31, 18.0], [0.0, 2.82, 18.02], [0.0, 10.85, 18.43], [1.66, 4.18, 18.43], [3.32, 5.55, 18.84], [0.0, 1.06, 18.87], [0.01, 12.6, 19.75], [6.62, 8.17, 19.68], [1.66, 1.5, 19.68], [1.66, 10.34, 19.78], [1.61, 8.6, 20.56], [1.69, 4.08, 20.63], [1.66, 12.01, 21.09], [0.01, 5.42, 20.98], [1.68, 6.78, 21.26], [1.63, 2.28, 21.41], [1.61, 0.47, 22.15], [1.38, 9.17, 22.37], [0.07, 2.72, 22.38], [3.34, 11.57, 22.56], [3.65, 10.1, 23.7], [0.02, 5.6, 23.13], [6.63, 0.1, 23.63], [1.64, 7.15, 23.33], [3.3, 8.22, 24.12], [0.02, 3.96, 24.0], [1.77, 3.66, 24.7], [1.6, 0.78, 24.79], [4.96, 6.36, 6.78], [4.99, 2.35, 7.07], [3.32, 2.12, 7.73], [3.32, 10.96, 7.55], [3.31, 5.93, 7.82], [4.98, 12.19, 8.2], [3.32, 0.28, 8.38], [3.32, 9.48, 8.67], [3.32, 7.76, 9.25], [3.32, 3.12, 9.37], [4.98, 10.02, 9.43], [4.99, 5.36, 9.34], [4.98, 3.62, 10.17], [4.98, 12.45, 10.35], [4.98, 7.05, 10.62], [3.32, 0.51, 10.65], [4.98, 1.82, 11.06], [4.98, 10.68, 11.21], [4.98, 8.87, 11.9], [4.98, 4.42, 11.94], [3.32, 11.05, 12.0], [6.64, 6.61, 11.94], [6.64, 4.83, 12.81], [3.32, 0.34, 12.83], [3.32, 8.37, 13.24], [4.98, 1.7, 13.24], [6.64, 3.06, 13.66], [3.32, 11.91, 13.68], [3.32, 10.14, 14.52], [3.32, 5.65, 14.54], [4.98, 12.32, 14.54], [4.98, 7.83, 14.56], [4.98, 6.07, 15.41], [4.98, 1.58, 15.43], [4.98, 9.61, 15.84], [3.32, 2.94, 15.84], [4.98, 4.3, 16.25], [4.98, 13.15, 16.27], [4.98, 11.38, 17.11], [4.98, 6.9, 17.14], [3.32, 0.23, 17.14], [6.64, 9.07, 17.16], [6.64, 7.31, 18.0], [3.32, 2.82, 18.02], [3.32, 10.85, 18.43], [4.98, 4.18, 18.43], [6.64, 5.55, 18.84], [3.32, 1.06, 18.87], [3.31, 12.61, 19.76], [3.3, 8.19, 19.7], [4.99, 1.48, 19.74], [4.98, 10.36, 19.79], [4.96, 8.58, 20.54], [4.98, 4.06, 20.66], [4.98, 12.1, 21.06], [3.34, 5.46, 20.98], [4.99, 6.77, 21.31], [5.04, 2.32, 21.49], [5.03, 0.53, 22.26], [4.98, 9.16, 22.33], [3.28, 2.57, 22.32], [6.64, 11.57, 22.53], [6.49, 9.8, 23.31], [3.36, 5.57, 23.23], [3.26, 0.29, 23.53], [4.99, 7.07, 23.44], [0.05, 8.0, 24.44], [3.36, 3.77, 23.8], [5.0, 3.16, 24.32], [4.79, 0.22, 24.99], [6.56, 5.89, 44.98], [1.7, 9.05, 45.06], [3.04, 0.53, 44.94], [2.85, 3.08, 44.36], [6.25, 9.77, 44.6], [0.81, 12.22, 44.34], [4.04, 5.24, 44.29], [5.21, 0.12, 43.84], [1.75, 0.2, 44.01], [5.27, 6.38, 44.13], [2.05, 6.96, 44.27], [0.8, 1.56, 43.95], [4.68, 7.89, 44.2], [2.8, 10.57, 43.8], [6.31, 3.75, 43.56], [5.74, 6.12, 42.56], [4.95, 11.27, 42.95], [2.33, 13.17, 42.5], [4.33, 2.28, 42.64], [1.71, 4.05, 42.48], [0.48, 9.14, 42.29], [3.76, 5.09, 41.55], [0.43, 11.66, 41.56], [2.4, 7.28, 41.61], [5.97, 0.65, 41.32], [4.93, 8.5, 41.34], [4.98, 1.95, 41.17], [1.6, 8.67, 41.2], [1.64, 1.91, 41.13], [2.65, 9.94, 41.17], [5.75, 3.34, 40.79], [3.75, 12.16, 40.78], [0.48, 5.57, 40.75], [3.93, 1.47, 40.01], [5.0, 6.51, 39.88], [0.93, 8.36, 39.73], [5.74, 10.79, 39.7], [1.66, 12.63, 39.55], [2.73, 4.35, 39.43], [2.89, 6.97, 38.64], [6.21, 0.33, 38.64], [0.96, 2.45, 38.61], [3.95, 9.28, 38.34], [4.98, 3.9, 38.27], [1.68, 3.88, 38.26], [5.01, 10.53, 38.27], [1.66, 10.53, 38.25], [0.62, 5.13, 38.18], [4.29, 11.97, 37.91], [2.89, 0.76, 37.88], [6.21, 7.45, 37.88], [6.05, 10.07, 37.09], [4.99, 1.78, 36.97], [2.41, 3.63, 36.82], [4.25, 6.06, 36.79], [1.68, 7.91, 36.64], [0.62, 12.95, 36.52], [3.78, 8.93, 35.73], [0.45, 2.24, 35.73], [2.38, 11.05, 35.7], [6.04, 4.55, 35.43], [5.0, 12.5, 35.36], [4.98, 5.81, 35.35], [1.66, 12.49, 35.34], [1.68, 5.8, 35.34], [2.72, 0.4, 35.27], [5.7, 7.24, 35.0], [3.77, 2.72, 34.97], [0.45, 9.36, 34.97], [3.93, 5.34, 34.19], [5.0, 10.38, 34.06], [0.93, 12.23, 33.91], [5.74, 1.33, 33.88], [1.66, 3.18, 33.73], [2.73, 8.22, 33.61], [2.89, 10.85, 32.82], [6.21, 4.2, 32.82], [0.96, 6.32, 32.79], [3.95, 13.16, 32.52], [4.98, 7.77, 32.45], [1.68, 7.76, 32.43], [5.01, 1.08, 32.44], [1.66, 1.07, 32.43], [0.62, 9.01, 32.36], [4.29, 2.51, 32.09], [2.89, 4.63, 32.06], [6.21, 11.32, 32.06], [6.05, 0.61, 31.27], [4.99, 5.65, 31.15], [2.41, 7.5, 31.0], [4.25, 9.93, 30.97], [1.7, 11.78, 30.85], [0.59, 3.42, 30.68], [3.78, 12.78, 29.88], [0.47, 6.09, 29.98], [2.43, 1.58, 29.96], [6.02, 8.37, 29.67], [4.96, 2.98, 29.5], [5.03, 9.67, 29.56], [1.67, 2.96, 29.54], [1.67, 9.65, 29.59], [2.65, 4.28, 29.46], [5.77, 11.1, 29.29], [3.82, 6.6, 29.2], [0.5, 13.17, 29.08], [4.06, 9.26, 28.3], [5.0, 0.81, 28.17], [1.05, 2.62, 28.06], [5.72, 5.21, 28.3], [1.6, 7.04, 27.92], [2.67, 12.11, 27.75], [3.0, 1.29, 26.78], [6.25, 7.96, 26.93], [1.02, 9.98, 27.2], [4.21, 3.54, 26.98], [4.92, 11.61, 26.63], [1.65, 11.39, 26.63], [5.09, 4.91, 26.82], [1.9, 4.81, 26.91], [0.47, 12.49, 26.54], [4.16, 6.24, 26.52], [2.82, 8.46, 26.43], [6.19, 1.82, 26.25], [6.36, 4.83, 25.82], [5.26, 10.27, 24.68], [2.59, 10.9, 25.34]], "relaxed_positions_A": [[1.64, 6.36, 6.78], [1.66, 2.35, 7.07], [0.0, 2.12, 7.73], [6.64, 10.96, 7.55], [6.63, 5.93, 7.82], [1.66, 12.19, 8.2], [6.64, 0.28, 8.38], [0.0, 9.48, 8.67], [6.64, 7.76, 9.25], [0.0, 3.12, 9.37], [1.66, 10.02, 9.43], [1.67, 5.36, 9.34], [1.66, 3.62, 10.17], [1.66, 12.45, 10.35], [1.66, 7.05, 10.62], [0.0, 0.51, 10.65], [1.66, 1.82, 11.06], [1.66, 10.68, 11.21], [1.66, 8.87, 11.9], [1.66, 4.42, 11.94], [0.0, 11.05, 12.0], [3.32, 6.61, 11.94], [3.32, 4.83, 12.81], [0.0, 0.34, 12.83], [0.0, 8.37, 13.24], [1.66, 1.7, 13.24], [3.32, 3.06, 13.66], [0.0, 11.91, 13.68], [0.0, 10.14, 14.52], [0.0, 5.65, 14.54], [1.66, 12.32, 14.54], [1.66, 7.83, 14.56], [1.66, 6.07, 15.41], [1.66, 1.58, 15.43], [1.66, 9.61, 15.84], [0.0, 2.94, 15.84], [1.66, 4.3, 16.25], [1.66, 13.15, 16.27], [1.66, 11.38, 17.11], [1.66, 6.9, 17.14], [0.0, 0.23, 17.14], [3.32, 9.07, 17.16], [3.32, 7.31, 18.0], [0.0, 2.82, 18.02], [0.0, 10.85, 18.43], [1.66, 4.18, 18.43], [3.32, 5.55, 18.84], [0.0, 1.06, 18.87], [0.0, 12.6, 19.74], [6.62, 8.18, 19.67], [1.66, 1.5, 19.67], [1.66, 10.33, 19.78], [1.61, 8.59, 20.57], [1.7, 4.07, 20.62], [1.66, 12.0, 21.09], [0.01, 5.41, 20.98], [1.68, 6.77, 21.25], [1.63, 2.27, 21.41], [1.61, 0.47, 22.15], [1.36, 9.16, 22.37], [0.08, 2.75, 22.34], [3.34, 11.57, 22.55], [3.64, 10.11, 23.71], [0.01, 5.6, 23.13], [6.62, 0.07, 23.67], [1.64, 7.15, 23.32], [3.3, 8.23, 24.11], [0.02, 3.96, 23.99], [1.77, 3.65, 24.68], [1.61, 0.8, 24.78], [4.96, 6.36, 6.78], [4.99, 2.35, 7.07], [3.32, 2.12, 7.73], [3.32, 10.96, 7.55], [3.31, 5.93, 7.82], [4.98, 12.19, 8.2], [3.32, 0.28, 8.38], [3.32, 9.48, 8.67], [3.32, 7.76, 9.25], [3.32, 3.12, 9.37], [4.98, 10.02, 9.43], [4.99, 5.36, 9.34], [4.98, 3.62, 10.17], [4.98, 12.45, 10.35], [4.98, 7.05, 10.62], [3.32, 0.51, 10.65], [4.98, 1.82, 11.06], [4.98, 10.68, 11.21], [4.98, 8.87, 11.9], [4.98, 4.42, 11.94], [3.32, 11.05, 12.0], [6.64, 6.61, 11.94], [6.64, 4.83, 12.81], [3.32, 0.34, 12.83], [3.32, 8.37, 13.24], [4.98, 1.7, 13.24], [6.64, 3.06, 13.66], [3.32, 11.91, 13.68], [3.32, 10.14, 14.52], [3.32, 5.65, 14.54], [4.98, 12.32, 14.54], [4.98, 7.83, 14.56], [4.98, 6.07, 15.41], [4.98, 1.58, 15.43], [4.98, 9.61, 15.84], [3.32, 2.94, 15.84], [4.98, 4.3, 16.25], [4.98, 13.15, 16.27], [4.98, 11.38, 17.11], [4.98, 6.9, 17.14], [3.32, 0.23, 17.14], [6.64, 9.07, 17.16], [6.64, 7.31, 18.0], [3.32, 2.82, 18.02], [3.32, 10.85, 18.43], [4.98, 4.18, 18.43], [6.64, 5.55, 18.84], [3.32, 1.06, 18.87], [3.32, 12.61, 19.76], [3.3, 8.19, 19.69], [4.99, 1.48, 19.73], [4.98, 10.35, 19.78], [4.96, 8.57, 20.54], [4.97, 4.05, 20.65], [4.99, 12.1, 21.06], [3.34, 5.45, 20.98], [4.99, 6.77, 21.3], [5.05, 2.31, 21.5], [5.04, 0.53, 22.26], [4.98, 9.17, 22.32], [3.28, 2.57, 22.31], [6.65, 11.56, 22.54], [6.48, 9.8, 23.32], [3.36, 5.56, 23.23], [3.26, 0.3, 23.53], [4.99, 7.07, 23.44], [0.05, 8.0, 24.45], [3.36, 3.76, 23.8], [5.01, 3.13, 24.27], [4.79, 0.2, 24.98], [6.54, 5.89, 44.96], [1.69, 9.06, 45.04], [3.03, 0.53, 44.92], [2.83, 3.08, 44.34], [6.24, 9.77, 44.58], [0.8, 12.23, 44.32], [4.03, 5.24, 44.27], [5.19, 0.12, 43.83], [1.73, 0.2, 44.0], [5.25, 6.38, 44.11], [2.03, 6.97, 44.26], [0.79, 1.56, 43.94], [4.66, 7.89, 44.19], [2.78, 10.57, 43.78], [6.29, 3.75, 43.54], [5.72, 6.13, 42.55], [4.93, 11.27, 42.93], [2.31, 13.17, 42.48], [4.31, 2.28, 42.63], [1.69, 4.06, 42.47], [0.47, 9.14, 42.27], [3.75, 5.09, 41.53], [0.41, 11.66, 41.54], [2.38, 7.28, 41.6], [5.96, 0.65, 41.3], [4.92, 8.5, 41.32], [4.96, 1.96, 41.15], [1.59, 8.67, 41.18], [1.62, 1.91, 41.12], [2.63, 9.94, 41.15], [5.74, 3.34, 40.78], [3.73, 12.16, 40.76], [0.46, 5.57, 40.73], [3.92, 1.47, 39.99], [4.98, 6.51, 39.86], [0.91, 8.36, 39.71], [5.72, 10.79, 39.69], [1.65, 12.64, 39.54], [2.71, 4.35, 39.41], [2.87, 6.98, 38.63], [6.19, 0.33, 38.63], [0.95, 2.45, 38.6], [3.93, 9.29, 38.32], [4.97, 3.9, 38.25], [1.67, 3.89, 38.24], [4.99, 10.54, 38.25], [1.64, 10.53, 38.24], [0.61, 5.14, 38.16], [4.27, 11.97, 37.9], [2.87, 0.76, 37.87], [6.19, 7.45, 37.86], [6.03, 10.08, 37.08], [4.97, 1.78, 36.95], [2.4, 3.63, 36.8], [4.23, 6.06, 36.78], [1.66, 7.91, 36.63], [0.6, 12.95, 36.5], [3.76, 8.94, 35.71], [0.43, 2.25, 35.71], [2.36, 11.05, 35.68], [6.02, 4.55, 35.41], [4.99, 12.5, 35.35], [4.96, 5.81, 35.34], [1.64, 12.49, 35.33], [1.66, 5.8, 35.33], [2.7, 0.41, 35.25], [5.68, 7.24, 34.98], [3.76, 2.72, 34.95], [0.44, 9.36, 34.95], [3.92, 5.34, 34.17], [4.98, 10.39, 34.04], [0.91, 12.24, 33.89], [5.72, 1.33, 33.87], [1.65, 3.18, 33.71], [2.71, 8.22, 33.59], [2.87, 10.85, 32.8], [6.19, 4.21, 32.8], [0.95, 6.33, 32.77], [3.93, 13.16, 32.5], [4.97, 7.77, 32.43], [1.67, 7.76, 32.42], [4.99, 1.08, 32.43], [1.64, 1.07, 32.41], [0.61, 9.01, 32.34], [4.27, 2.51, 32.07], [2.87, 4.63, 32.04], [6.19, 11.32, 32.04], [6.03, 0.62, 31.25], [4.97, 5.66, 31.13], [2.4, 7.5, 30.98], [4.23, 9.93, 30.96], [1.68, 11.78, 30.82], [0.58, 3.41, 30.66], [3.77, 12.77, 29.88], [0.45, 6.09, 29.96], [2.43, 1.57, 29.92], [6.0, 8.36, 29.65], [4.95, 2.97, 29.49], [5.01, 9.66, 29.54], [1.66, 2.95, 29.52], [1.65, 9.64, 29.58], [2.64, 4.28, 29.42], [5.76, 11.09, 29.26], [3.81, 6.59, 29.19], [0.48, 13.16, 29.07], [4.03, 9.25, 28.29], [4.99, 0.79, 28.15], [1.01, 2.62, 28.05], [5.7, 5.2, 28.28], [1.58, 7.03, 27.9], [2.65, 12.09, 27.72], [2.96, 1.26, 26.8], [6.23, 7.95, 26.94], [1.01, 9.98, 27.18], [4.19, 3.53, 26.93], [4.92, 11.62, 26.65], [1.64, 11.38, 26.6], [5.07, 4.91, 26.8], [1.88, 4.8, 26.9], [0.47, 12.5, 26.49], [4.15, 6.24, 26.48], [2.8, 8.45, 26.41], [6.15, 1.83, 26.24], [6.35, 4.81, 25.79], [5.25, 10.28, 24.68], [2.57, 10.9, 25.31]], "largest_force_eV_per_A": 0.044}, "notes_on_the_results": {"warnings": ["Alone, the slab of InGaO₃ has states deep in its gap, as a face that isn't fully reconstructed does. Its bare levels, the dipole and the work may therefore be far from a real surface's, and so may the line-up where the crystals hardly bond.", "Sr₃SiO₅'s bare levels, and so the dipole, are those of its partly filled plane, and may be far from a real surface's. So may the line-up, where the crystals hardly bond.", "The joined cell has rearranged, moving an atom of O in InGaO₃ by 1.3 Å, and another search could end elsewhere.", "The crystals have begun to react or mix, and the values include that. These atoms have lost at least half of their shortest bonds to their own crystal, and are bonded to the other: 1 O of Sr₃SiO₅ (from Sr to Ga).", "Alone, the slab of Sr₃SiO₅ has rearranged, moving an atom of O by 1.4 Å. Its bare levels are that slab's, and the work is measured against it."]}, "run_times": ["structure search with the learned potential PET-MAD and D3 (266 atoms): 1,180 s on 16 vCPUs (AMD EPYC).", "r²SCAN+rVV10 potentials and edges of a bulk crystal in our DFT code, 2 runs (10 to 36 atoms): 6 to 10 s each on 16 vCPUs (AMD EPYC).", "HSE06 band edges of a bulk crystal in our DFT code (10 atoms): 8 s on 16 vCPUs (AMD EPYC).", "HSE06 band edges of a bulk crystal in our DFT code (36 atoms): 8 s on 60 vCPUs (AMD EPYC).", "r²SCAN+rVV10 relaxation of a slab in our DFT code, 5 runs (126 to 266 atoms): 206 to 2,950 s each on 16 vCPUs (AMD EPYC, Intel Xeon).", "r²SCAN+rVV10 single point of a slab in our DFT code, 5 runs (126 to 266 atoms): 102 to 378 s each on 16 vCPUs (Intel Xeon)."]}